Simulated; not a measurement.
{"formula": "Rb4Ba2SnSb4", "space_group": "Cc", "property": "orbital make-up of the electronic states", "method": {"name": "r²SCAN+rVV10, with Löwdin's projections of the states", "program": "our DFT code", "known_error": "In our tests on 61 crystals, our DFT code and VASP agreed within 0.05 eV on a centre and 1 point on a share nine times in ten, but another choice of orbitals often changes a share by 10 to 60% of itself, and typically moves a centre by 0.1 eV, or by 0.3 for an early metal's d and 0.7 for a metal's p."}, "notes": ["Our DFT code projects the states on free atoms' orbitals, made orthogonal by Löwdin's method, and our own script averages over energy, so counts and shares are approximate.", "A shell's centre is the mean energy of the middle 80% of its filled states, over all its element's atoms, and its marks are the means around their 10% and 90% points. Its count includes its share of the bonds, so a formally empty shell has one too.", "Energies are from the valence-band top, and states are counted down to −17 eV. A shell may have gaps between its marks, so its centre is a mean and needn't be a level. Weight in a distant band can pull a mark far out, and the centre too.", "The shares of the highest filled and the lowest empty state are means over any states that are degenerate with them. Those within 0.3 eV can differ, since a flatter band nearby can outweigh that state.", "The empty d shell of Ba is projected on for the shares, and not for the counts.", "The d shell of Ba is wide enough to take in part of the neighbours' states, so its weight in the filled states can be too high.", "These states are calculated without spin–orbit coupling, which would split Ba 5p, Rb 4p, Sb 5p and Sn 5p.", "The remaining notes are on the crystal's structure and ground state.", "Without spin–orbit coupling, a narrow gap in r²SCAN+rVV10 of a compound of Sb, Te, Hg or Tl can be too wide as well as too narrow.", "With spin–orbit coupling a gap in r²SCAN+rVV10 is usually too narrow, so it needn't be nearer the real one than the gap without."], "caution": "Some of these results are doubtful; see the notes after them.", "values": {"filled_shells": {"Rb 4p": {"electrons_per_atom": 6.0, "centre_eV": -11.96, "lower_mark_eV": -12.2, "upper_mark_eV": -11.7}, "Ba 5p": {"electrons_per_atom": 6.0, "centre_eV": -13.69, "lower_mark_eV": -13.8, "upper_mark_eV": -13.5}, "Sn 5s": {"electrons_per_atom": 1.4, "centre_eV": -7.52, "lower_mark_eV": -9.6, "upper_mark_eV": -5.5}, "Sn 5p": {"electrons_per_atom": 2.6, "centre_eV": null, "lower_mark_eV": null, "upper_mark_eV": -1.9}, "Sb 5s": {"electrons_per_atom": 1.7, "centre_eV": -8.02, "lower_mark_eV": -9.3, "upper_mark_eV": -5.5}, "Sb 5p": {"electrons_per_atom": 4.5, "centre_eV": -1.03, "lower_mark_eV": -2.9, "upper_mark_eV": -0.3}}, "shares_within_0.3_eV_of_the_valence_band_top_percent": {"Sb 5p": 89, "Ba 5d": 4, "the rest": 6}, "shares_within_0.3_eV_of_the_conduction_band_bottom_percent": {"Sb 5p": 23, "Sn 5s": 11, "Ba 5d": 8, "Sb 5s": 7, "Sn 5p": 3, "the rest": 49}, "shares_of_the_highest_filled_state_percent": {"Sb 5p": 91, "Ba 5d": 4, "Sn 5p": 1, "the rest": 4}, "shares_of_the_lowest_empty_state_percent": {"Sb 5p": 15, "Sb 5s": 11, "Sn 5s": 9, "Ba 5d": 6, "Sn 5p": 3, "the rest": 55}}, "structure": {"cell": {"a": 11.487, "b": 19.724, "c": 8.353, "beta": 93.24}, "sites": [["Rb", "4a", 0, 0.0725, 0], ["Rb", "4a", 0.0188, 0.2612, 0.8357], ["Rb", "4a", 0.084, 0.4264, 0.5643], ["Rb", "4a", 0.2939, 0.3508, 0.0381], ["Ba", "4a", 0.0841, 0.2372, 0.331], ["Ba", "4a", 0.2995, 0.0195, 0.3416], ["Sn", "4a", 0.2956, 0.1651, 0.7186], ["Sb", "4a", 0.0957, 0.0947, 0.5852], ["Sb", "4a", 0.2896, 0.1584, 0.0616], ["Sb", "4a", 0.3016, 0.3008, 0.6128], ["Sb", "4a", 0.5012, 0.096, 0.6329]], "relaxed_in": "r²SCAN+rVV10", "starting_structure": "a guess, made by putting other elements into another crystal's structure, and relaxing or resizing it with learned potentials"}, "ground_state": {"method": "r²SCAN+rVV10", "program": "our DFT code", "energy_above_hull_meV_per_atom": 0, "magnetic_order": "none"}, "notes_on_the_results": {"notes": ["Part of Sn 5p lies far down, among the s bands, which pull its lower mark down to −8.1 eV, and can pull its centre too, which comes out at −3.43 eV, so neither is given as a value.", "The highest energy at which Rb 4p holds most of the states is −11.67 eV, and the next band begins 1.95 eV above that. The highest energy at which Ba 5p holds most of the states is −13.37 eV, and the next band begins 1.15 eV above that.", "The rest of the states lies in shells that aren't named, such as most elements' outer s, or in no orbital, as between the atoms. At the conduction-band bottom it is so large that the named shells are a poor description. Most metals' empty p shells aren't projected on, so their neighbours' counts and shares take in part of that weight."]}, "run_times": {"this_property": ["Our DFT code, r²SCAN+rVV10 single point with density of states, 2 runs (22 atoms, 36 k-points, 252-point k-mesh for the density of states): 2.6 to 7.4 min each on 16 vCPUs.", "Of these, the runs added for the analysis of the shells (methods run: r²SCAN+rVV10) used 42 vCPU-minutes.", "Of these, the runs added for the analysis of the band edges (methods run: r²SCAN+rVV10) used 2.0 vCPU-hours.", "A calculation may also rest on runs that weren't added for it."]}}